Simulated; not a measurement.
{"subject": "a clean grain boundary", "material": "CuAl2 (θ phase)", "boundary": "(411) twin boundary", "method": "Plane-wave PAW DFT in our DFT code, at 0 K, without vibrations or spin–orbit coupling. The cell is a periodic bicrystal of 108 atoms, with two equivalent boundaries about 13 Å apart. r²SCAN relaxed its atoms (to 0.01 eV/Å, from a shaken start in place of the program's test for saddles) and its third vector, with the other two held at r²SCAN's bulk lattice. The boundary's energy is the bicrystal's excess over the perfect crystal, on the same k-points in the plane. The work of separation is the energy to part one boundary into two faces in the same repeat, so it has no plastic work and no larger reconstruction. The faces are as the cut leaves them, and may keep part of the boundary. r²SCAN relaxed the faces on a coarser mesh, and their energy is on the bicrystal's. The values in PBEsol and RPBE are single points on r²SCAN's structures, scaled evenly to each method's own bulk volume. The bicrystal's mesh has 54 k-points, a Gaussian smearing of 0.15 eV is extrapolated to none, and the smooth cutoff's middle is 450 eV in r²SCAN, 450 eV in PBEsol and 450 eV in RPBE. The search for lower electronic states was on for these energies.", "search": "Potentials only proposed the structures. 1,462 trials, many with annealing, varied the grains' slide and the boundary's number of atoms, in repeats of up to 2 coincidence cells, at the crystal's own composition. Most ran on the learned potential NEP89, and the learned potential PET-MAD ranked the best. The first two searches, which were independent, ended on the same energy. r²SCAN relaxed 5 candidates, and this is the lowest that ended soundly, or the simplest within 0.003 J/m² plus 0.7% of it. The cut is the weakest that the potential found among 99 flat and wavy ones, with the two weakest compared in r²SCAN.", "lab_check": "Our energies of conducting compounds' boundaries have no lab check, as we found no usable measurement.", "our_tests": "These are of samples from all our crystals. Of 62 boundaries searched again, about three times as long and from other seeds, 4 fell by 3 to 5% in energy and no other by over 1%. In 30, grains 1.7 times as thick changed the energy by 1.3% on average (at most 6.5%), and the excess volume by 0.03 Å (10% of its mean). Relaxing 13 again, with no symmetry and the program's own tolerances and test for saddles, left 12 within 0.5%, while one grain of the other transformed. On six, VASP's r²SCAN was within 3% of our DFT code's in the work of separation, and in the energy within 4%, or 0.003 J/m² for a twin of 0.02.", "doubts": ["Its work of separation is an upper bound, as a larger repeat or a further search may find a weaker cut."], "geometry": {"relation": "The upper grain is the lower one turned by 180° about the boundary's normal.", "disorientation_deg": 44, "lower_grain's_directions": {"x": "[01-1]"}, "r²SCAN_lattice_constants_A": [6.001, 6.001, 4.8], "in_series": ["twins by 180° about the boundary's normal"]}, "boundary_energy_J_m2": {"r²SCAN": 0.447, "PBEsol": 0.465, "RPBE": 0.41}, "work_of_separation_J_m2": {"r²SCAN": 2.27, "PBEsol": 2.46, "RPBE": 1.81}, "agreement": "The methods agree on the sign of the boundary's energy, and span 12% of r²SCAN's value. The methods agree on the sign of the work of separation, and span 29% of r²SCAN's value.", "r²SCAN_form": {"about": "A bond joins unlike atoms within 3.2 Å, so any between like atoms go uncounted. An atom is disturbed if its nearest shells, of twelve or more atoms, lie, as a root mean square, over a tenth of the shortest bond from their places in either grain. A hole's radius is the distance from its middle to the nearest nucleus. Counts are for one boundary.", "excess_volume_A3_per_A2": 0.09, "repeat_in_coincidence_cells": 1, "repeat's_area_A2": 62.1, "the_boundary's_plane_is": "a mirror", "disturbed_atoms_per_nm2": 35.5, "net_bonds_missing_per_nm2": 3.2, "bonds_cut_in_separation_per_nm2": 24.2, "shortest_distances_A": {"bicrystal": {"Al–Al": 2.66, "Al–Cu": 2.38, "Cu–Cu": 2.37}, "bulk": {"Al–Al": 2.7, "Al–Cu": 2.56, "Cu–Cu": 2.4}}, "roomiest_hole's_radius_A": {"bicrystal": 2.26, "bulk": 1.85}}, "r²SCAN_sites": {"about": "The 12 most disturbed of the boundary's unlike sites, and then the bulk's.", "columns": ["element", "height_over_the_boundary_A", "in_each_repeat", "bonds", "shortest_bond_A", "mean_bond_A", "voronoi_volume_A3", "bader_charge_e"], "rows": [["Cu", 0.0, 1, 7, 2.38, 2.41, 11.8, -3.27], ["Al", 0.0, 1, 4, 2.58, 2.58, 16.5, 0.88], ["Al", 0.0, 1, 4, 2.58, 2.58, 15.8, 0.71], ["Al", 0.0, 1, 5, 2.42, 2.5, 14.4, 1.46], ["Cu", 0.0, 1, 9, 2.59, 2.78, 13.8, -0.74], ["Al", 0.0, 1, 3, 2.59, 2.64, 17.2, 0.39], ["Cu", 1.21, 2, 7, 2.42, 2.54, 12.0, -1.88], ["Al", 1.33, 2, 4, 2.49, 2.53, 15.8, 0.97], ["Al", 1.49, 2, 3, 2.38, 2.48, 16.1, 1.07], ["Cu", 1.81, 2, 8, 2.5, 2.56, 12.3, -2.02], ["Cu", 2.44, 2, 8, 2.48, 2.55, 12.1, -2.17], ["Al", 1.4, 2, 4, 2.43, 2.59, 16.0, 1.12], ["Cu", "bulk", null, 8, 2.56, 2.56, 12.1, -2.11], ["Al", "bulk", null, 4, 2.56, 2.56, 15.6, 1.06]]}, "r²SCAN_other_forms": [{"repeat_in_coincidence_cells": 2, "boundary_energy_J_m2": 0.495, "excess_volume_A3_per_A2": 0.01}, {"repeat_in_coincidence_cells": 2, "boundary_energy_J_m2": 0.5, "excess_volume_A3_per_A2": 0.04}], "r²SCAN_structure": {"about": "The relaxed bicrystal, in Cartesian Å. One boundary lies at z = 12.62, and the other at about 0.", "cell": [[7.685, 0.0, 0.0], [-2.153, 8.075, 0.0], [0.0, 0.0, 25.249]], "atoms": ["Al 3.25 5.29 0.00", "Al -0.01 5.72 0.00", "Al 0.94 3.06 0.00", "Al 5.54 3.63 0.00", "Cu 3.95 7.61 0.00", "Cu 4.49 1.27 0.00", "Cu 3.23 3.08 1.21", "Al 2.32 0.73 1.33", "Al 6.96 1.33 1.40", "Al 5.48 6.56 1.49", "Cu 1.57 4.79 1.81", "Al 2.41 7.25 1.83", "Al -0.82 4.12 2.41", "Cu 0.09 6.56 2.44", "Al 3.93 4.80 2.85", "Al 4.59 1.99 2.88", "Al 1.58 2.67 3.14", "Cu 0.75 0.24 3.20", "Cu 6.92 1.99 3.84", "Al 3.95 7.64 3.97", "Al 3.08 0.18 4.21", "Al 1.58 5.51 4.27", "Al -1.39 6.11 4.49", "Cu 5.45 3.73 4.57", "Cu 3.94 5.45 5.30", "Al 3.10 3.05 5.33", "Al 0.08 3.69 5.58", "Al 0.74 0.91 5.65", "Al 5.44 1.54 5.90", "Cu 2.44 7.21 5.96", "Cu 3.10 0.87 6.67", "Al 0.09 6.54 6.73", "Al 4.79 7.16 6.98", "Al 5.45 4.39 7.04", "Al 2.43 5.02 7.29", "Cu 1.59 2.62 7.32", "Cu 0.08 4.35 8.06", "Al 6.92 1.96 8.14", "Al 3.95 2.57 8.36", "Al 2.45 7.89 8.42", "Al 1.58 0.43 8.65", "Cu -1.39 6.09 8.78", "Cu 4.78 7.84 9.43", "Al 3.95 5.41 9.49", "Al 0.94 6.09 9.75", "Al 1.60 3.28 9.77", "Cu 5.44 1.52 10.18", "Al 6.36 3.95 10.22", "Al 3.12 0.83 10.80", "Cu 3.96 3.29 10.81", "Al 0.05 1.52 11.13", "Al -1.43 6.74 11.22", "Al 3.22 7.34 11.29", "Cu 2.30 4.99 11.41", "Al 2.28 2.78 12.62", "Al 5.54 2.36 12.62", "Al 4.59 5.02 12.62", "Al -0.01 4.44 12.62", "Cu 1.58 0.46 12.62", "Cu 1.04 6.81 12.62", "Cu 2.30 4.99 13.83", "Al 3.22 7.34 13.96", "Al -1.43 6.74 14.02", "Al 0.05 1.52 14.12", "Cu 3.96 3.29 14.44", "Al 3.12 0.83 14.45", "Al 6.36 3.95 15.03", "Cu 5.44 1.52 15.07", "Al 1.60 3.28 15.48", "Al 0.94 6.09 15.50", "Al 3.95 5.41 15.76", "Cu 4.78 7.84 15.82", "Cu -1.39 6.09 16.47", "Al 1.58 0.43 16.60", "Al 2.45 7.89 16.83", "Al 3.95 2.57 16.89", "Al 6.92 1.96 17.11", "Cu 0.08 4.35 17.19", "Cu 1.59 2.62 17.93", "Al 2.43 5.02 17.96", "Al 5.45 4.39 18.21", "Al 4.79 7.16 18.27", "Al 0.09 6.54 18.52", "Cu 3.10 0.87 18.58", "Cu 2.44 7.21 19.29", "Al 5.44 1.54 19.35", "Al 0.74 0.91 19.60", "Al 0.08 3.69 19.67", "Al 3.10 3.05 19.92", "Cu 3.94 5.45 19.95", "Cu 5.45 3.73 20.68", "Al -1.39 6.11 20.76", "Al 1.58 5.51 20.98", "Al 3.08 0.18 21.04", "Al 3.95 7.64 21.28", "Cu 6.92 1.99 21.41", "Cu 0.75 0.24 22.05", "Al 1.58 2.67 22.11", "Al 4.59 1.99 22.37", "Al 3.93 4.80 22.40", "Cu 0.09 6.56 22.81", "Al -0.82 4.12 22.84", "Al 2.41 7.25 23.42", "Cu 1.57 4.79 23.44", "Al 5.48 6.56 23.76", "Al 6.96 1.33 23.85", "Al 2.32 0.73 23.92", "Cu 3.23 3.08 24.04"]}, "run_times": ["search for the boundary's low forms, on the learned potential NEP89 (in LAMMPS) and the learned potential PET-MAD, 2 runs: 993 to 1,176 s each on 16 vCPUs (AMD EPYC, Intel Xeon).", "r²SCAN relaxation of the bulk, in our DFT code (6 atoms): 121 s on 16 vCPUs (AMD EPYC).", "r²SCAN relaxation of one form of the boundary, with single points of it and of the perfect crystal, in our DFT code, 3 runs (108 atoms): 268 to 408 s each on 16 vCPUs (AMD EPYC, Intel Xeon).", "r²SCAN relaxation of one form of the boundary, with single points of it and of the perfect crystal, in our DFT code, 2 runs (210 to 216 atoms): 323 to 476 s each on 32 vCPUs (Intel Xeon).", "r²SCAN single points of the bicrystal and the perfect crystal, in our DFT code, 3 runs (108 to 216 atoms): 326 to 743 s each on 32 vCPUs (AMD EPYC).", "search for the weakest cut, on the learned potential PET-MAD (108 atoms): 188 s on 16 vCPUs (AMD EPYC).", "r²SCAN relaxation and single point of the cleaved cell, in our DFT code, 2 runs (108 atoms): 474 to 553 s each on 32 vCPUs (AMD EPYC).", "PBEsol relaxation of the bulk, in our DFT code (6 atoms): 106 s on 16 vCPUs (AMD EPYC).", "PBEsol single points of the bicrystal and the perfect crystal, in our DFT code (108 atoms): 282 s on 16 vCPUs (AMD EPYC).", "PBEsol single point of the cleaved cell, in our DFT code (108 atoms): 230 s on 32 vCPUs (Intel Xeon).", "RPBE relaxation of the bulk, in our DFT code (6 atoms): 94 s on 16 vCPUs (AMD EPYC).", "RPBE single points of the bicrystal and the perfect crystal, in our DFT code (108 atoms): 303 s on 16 vCPUs (AMD EPYC).", "RPBE single point of the cleaved cell, in our DFT code (108 atoms): 222 s on 32 vCPUs (AMD EPYC)."]}